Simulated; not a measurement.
{"title": "Ordered monolayers of R–PO(OH)₂ (R = 11-aminoundecyl) on bare monoclinic HfO₂(-111)", "method": "Plane-wave PAW DFT in VASP 6.6.1, at 0 K with no vibrations. rev-vdW-DF2 relaxed the structures, and r²SCAN+rVV10, optB88-vdW and BEEF-vdW are single points on those. The three vdW-DFs use VASP's recommended PAW datasets at 500 eV, and r²SCAN+rVV10 harder ones at 600 eV. The single points have real-space projectors, a dipole correction and on a metal a finer mesh of k-points than the relaxations. Smearing is Gaussian, of 0.15 eV on a metal and otherwise 0.03, and energies are extrapolated to none. At each density, rigid molecules with extended chains were packed from random starts, the learned potential PET-MAD-S with D3 relaxed and varied the best of those, and DFT relaxed the lowest few. The free molecule is the lowest of up to four conformers, with its chain extended. A second search on the potential began from the lowest arrangements of the heads and their protons that it had found with ethyl tails.", "known_errors": "This kind of calculation missed our marks against measured monolayers, each of which was compared at its measured density, or else at the one with the lowest energy per molecule. For 33 layers the change of work function was off by 0.5 to 0.6 eV (69 to 87%, by the functional), mostly too negative, which is about as poor as guessing one value. Only 8 of those were measured from a clean face, and there rev-vdW-DF2 was off by 0.4 eV (56%). The tilts of 22 were off by 23° (109%), mostly too large. The thicknesses of 13 were off by 18%, and the densities of 18 by 19%, both mostly too small. The energies are unchecked. A second, harder search of 55 random layers found a packing over 0.1 eV lower for 3 of them, by up to 0.3 eV (16%). It moved their changes of work function, which depend strongly on the packing, by about 0.14 eV (12%) on average, and by up to 1.6 eV. Finer k-points moved 16 layers' energies by at most 0.02 eV (0.3% on average). The layer is a perfect crystal with at most three molecules in its cell, on a flat face. So small a cell can space the heads unevenly, which overstates a layer's crowding. A real layer has disordered chains, domains and pinholes, and may rebuild the face, as thiolates do on Cu, Ag and Au by binding adatoms. The search started from the stated form of the head, with acidic protons free to move, so another form may be lower. No barrier to forming the layer, or to its falling apart, was calculated. The energies leave out the entropy that a gas loses on binding, and any solvent, so they don't by themselves say which density forms. ", "face": {"name": "bare monoclinic HfO₂(-111)", "made": "The slab was cut from the bulk crystal, with 3 trilayers, of which the lowest is held. Its back is bare and relaxed. It keeps the lattice constants of r²SCAN+rVV10, and was relaxed again in each layer's own cell."}, "molecule": {"formula": "C₁₁H₂₆NO₃P", "smiles": "OP(=O)(O)CCCCCCCCCCCN", "R": "11-aminoundecyl"}, "equation": "R–PO(OH)₂ → RPO₃H* + H*", "notation": "* marks what is on the face, and a negative energy is downhill from the clean face and the gas. The H* is on one of the face's anions. A tilt is from the face's normal, and the thickness runs from the clean face's highest atom to each molecule's highest, both other than H, and is averaged over the cell's molecules. The change of work function is that of the vacuum level over the face, against that under the slab. It leaves out band bending.", "layers": [{"molecules_per_nm²": 4.58, "area_per_molecule_Å²": 21.8, "molecules_in_the_cell": 2, "k_points": "3×3", "energy_of_the_equation_per_molecule_eV": {"rev-vdW-DF2": -3.56, "r²SCAN+rVV10": -3.87, "optB88-vdW": -4.08, "BEEF-vdW": -2.61}, "energy_per_area_in_rev-vdW-DF2_eV_per_nm²": -16.3, "change_of_work_function_eV": {"rev-vdW-DF2": -1.85, "r²SCAN+rVV10": -1.82, "optB88-vdW": -1.84, "BEEF-vdW": -1.73}, "tilt_of_each_tail_degrees": [39, 32], "thickness_Å": 14.8, "gauche_bonds_within_the_cell's_tails": 0, "each_molecule's_bonds_to_the_face_Å": ["O–Hf 2.15", "O–Hf 2.15, O–Hf 2.17"], "packings_relaxed_with_the_potential": 479, "DFT's_other_packings_above_it_eV_per_molecule": [0.04, 0.14], "doubts": ["Some of these results are doubtful; see the notes after them."], "notes_on_the_results": {"doubts": ["A proton has passed between the cell's heads, which hold 0 and 2 acidic H, so the equation gives only their average form."]}}, {"molecules_per_nm²": 2.29, "area_per_molecule_Å²": 43.7, "molecules_in_the_cell": 1, "k_points": "3×3", "energy_of_the_equation_per_molecule_eV": {"rev-vdW-DF2": -4.4, "r²SCAN+rVV10": -4.84, "optB88-vdW": -4.86, "BEEF-vdW": -3.69}, "energy_per_area_in_rev-vdW-DF2_eV_per_nm²": -10.1, "change_of_work_function_eV": {"rev-vdW-DF2": -1.92, "r²SCAN+rVV10": -1.89, "optB88-vdW": -1.92, "BEEF-vdW": -1.79}, "tilt_of_each_tail_degrees": [66], "thickness_Å": 8.3, "gauche_bonds_within_the_cell's_tails": 0, "each_molecule's_bonds_to_the_face_Å": ["O–Hf 2.10, O–Hf 2.12, O–Hf 2.28"], "packings_relaxed_with_the_potential": 240, "DFT's_other_packings_above_it_eV_per_molecule": [0.02, 0.05], "notes_on_the_results": {"doubts": ["Protons moved as it relaxed. In each cell the molecules have given 2 to the face, where by the equation they give 1. The values are of the relaxed structure."]}}], "between_the_densities": {"molecules_per_nm²_with_the_lowest_energy_per_molecule": {"rev-vdW-DF2": 2.29, "r²SCAN+rVV10": 2.29, "optB88-vdW": 2.29, "BEEF-vdW": 2.29}, "one_density_is_within_0.05_eV_of_the_lowest_in_every_method": true, "energy_of_each_added_molecule_eV": {"from 2.29 to 4.58 per nm²": {"rev-vdW-DF2": -2.7, "r²SCAN+rVV10": -2.9, "optB88-vdW": -3.3, "BEEF-vdW": -1.5}}, "note": "An added molecule's energy is a small difference between two layers, which magnifies their errors several times."}, "structure_of_one_layer": {"molecules_per_nm²": 4.58, "cell_Å": [[6.265, 3.678, 0.0], [-5.605, 3.678, 0.0], [0.0, 0.0, 48.0]], "atoms_Å": ["O -3.95 3.17 1.00 held", "O 4.99 4.09 1.45 held", "O -1.22 4.18 1.55 held", "Hf -2.43 2.31 1.90 held", "O 2.56 4.31 1.95 held", "Hf 3.79 2.56 2.16 held", "Hf 0.65 3.77 2.45 held", "O 1.77 1.99 2.14 held", "Hf -5.03 3.99 2.42 held", "O 0.22 5.78 2.94 held", "O -0.57 2.21 3.15 held", "O -3.36 3.06 3.49 held", "O 3.73 2.89 4.13", "O 1.03 3.85 4.51", "O 0.23 0.26 4.74", "Hf -0.13 5.71 5.07", "O -1.39 4.09 5.24", "Hf -0.29 2.25 5.27", "Hf -3.34 3.48 5.49", "O -2.23 1.67 5.53", "Hf 2.79 3.77 5.76", "O 1.78 1.82 6.01", "O 1.64 5.60 6.30", "O 4.48 2.90 6.64", "O -0.28 2.59 7.31", "O -3.02 3.59 7.67", "O 2.40 3.63 7.87", "Hf 1.41 1.70 8.10", "O -5.40 3.77 8.48", "Hf 1.95 5.63 8.48", "Hf 4.49 3.26 8.69", "O -0.03 5.03 8.61", "Hf -1.25 3.43 8.94", "O -2.29 1.55 9.09", "O -2.48 5.34 9.43", "O 0.49 2.55 9.76", "O -0.34 2.57 13.04", "P -1.72 2.96 12.43", "O -1.64 3.60 11.05", "O -2.58 1.65 12.36", "C -2.46 4.14 13.54", "C -2.62 3.76 15.01", "C -3.40 4.88 15.70", "C -3.51 4.80 17.22", "C -4.23 6.03 17.77", "C -4.38 6.10 19.28", "C -5.07 7.39 19.71", "C -5.28 7.55 21.22", "C -5.95 8.88 21.56", "C -6.25 9.10 23.04", "C -6.87 10.46 23.28", "N -7.38 10.61 24.66", "H 0.11 1.77 12.50", "H -1.88 5.07 13.44", "H -3.44 4.36 13.09", "H -1.63 3.62 15.49", "H -3.15 2.80 15.12", "H -4.41 4.93 15.27", "H -2.93 5.85 15.44", "H -4.04 3.88 17.52", "H -2.49 4.73 17.67", "H -5.23 6.09 17.30", "H -3.70 6.94 17.42", "H -3.38 6.03 19.76", "H -4.95 5.23 19.65", "H -4.49 8.25 19.34", "H -6.05 7.46 19.20", "H -4.31 7.47 21.74", "H -5.89 6.71 21.61", "H -5.32 9.71 21.18", "H -6.90 8.95 20.99", "H -5.32 8.99 23.63", "H -6.92 8.30 23.41", "H -7.74 10.59 22.60", "H -6.14 11.25 23.02", "H -7.58 11.59 24.86", "H -6.66 10.32 25.33", "O -1.31 -0.64 10.78", "P 0.07 -0.67 11.46", "O 1.10 -1.53 10.63", "O 0.65 0.75 11.65", "C -0.04 -1.40 13.12", "C -0.84 -0.51 14.09", "C -0.80 -0.87 15.58", "C -1.51 0.24 16.36", "C -1.56 0.12 17.89", "C -2.25 1.35 18.50", "C -2.37 1.35 20.03", "C -3.04 2.63 20.55", "C -3.21 2.68 22.07", "C -3.85 3.98 22.56", "C -4.05 4.02 24.07", "N -4.57 5.33 24.51", "H 0.49 1.89 10.52", "H -0.44 -2.43 13.04", "H 0.99 -1.51 13.48", "H -1.89 -0.42 13.75", "H -0.45 0.52 14.02", "H 0.24 -0.97 15.92", "H -1.28 -1.85 15.77", "H -1.02 1.20 16.10", "H -2.55 0.34 15.98", "H -0.54 0.03 18.30", "H -2.09 -0.80 18.19", "H -3.26 1.45 18.06", "H -1.71 2.26 18.18", "H -2.95 0.47 20.35", "H -1.37 1.25 20.48", "H -4.03 2.74 20.07", "H -2.46 3.51 20.22", "H -3.82 1.82 22.41", "H -2.22 2.56 22.56", "H -4.83 4.13 22.06", "H -3.23 4.84 22.26", "H -3.10 3.75 24.57", "H -4.78 3.24 24.36", "H -3.78 5.98 24.58", "H -4.96 5.25 25.45", "H -2.50 5.35 10.41", "H -3.27 1.69 11.61"]}, "run_times": ["rev-vdW-DF2 relaxation of a molecule in VASP, with the learned potential PET-MAD-S choosing the steps, 4 runs (42 atoms): 250 to 518 s each on 32 vCPUs (AMD EPYC, Intel Xeon).", "single points of a molecule in VASP, in rev-vdW-DF2, optB88-vdW, BEEF-vdW (42 atoms): 497 s on 32 vCPUs (AMD EPYC).", "single points of a molecule in VASP, in r²SCAN+rVV10 (42 atoms): 528 s on 32 vCPUs (Intel Xeon).", "search over packings with the learned potential PET-MAD-S and D3, 10 runs (62 to 120 atoms): 637 to 1,381 s each on 32 vCPUs (AMD EPYC, Intel Xeon).", "rev-vdW-DF2 relaxation in VASP, with the learned potential PET-MAD-S choosing the steps, 6 runs (78 to 120 atoms): 747 to 1,195 s each on 32 vCPUs (AMD EPYC).", "rev-vdW-DF2 relaxation in VASP, with the learned potential PET-MAD-S choosing the steps, 3 runs (36 atoms): 835 to 1,447 s each on 16 vCPUs (AMD EPYC).", "single points in VASP, in rev-vdW-DF2, optB88-vdW, BEEF-vdW, 2 runs (78 to 120 atoms): 594 to 726 s each on 32 vCPUs (AMD EPYC).", "single points in VASP, in r²SCAN+rVV10, 3 runs (36 to 120 atoms): 629 to 1,577 s each on 32 vCPUs (AMD EPYC).", "single points in VASP, in rev-vdW-DF2, with spin, 2 runs (78 to 120 atoms): 434 to 914 s each on 32 vCPUs (AMD EPYC, Intel Xeon).", "single points in VASP, in rev-vdW-DF2, optB88-vdW, BEEF-vdW (36 atoms): 883 s on 16 vCPUs (Intel Xeon).", "search over packings with the learned potential PET-MAD-S and D3, 10 runs (49 to 78 atoms): 281 to 782 s each on 16 vCPUs (AMD EPYC)."]}